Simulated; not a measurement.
{"series": "P in place of Nb at the dislocations of Nb", "what_changes": "the dislocation", "about": "These values are gathered from the members' own records, and the series may have further members that aren't given here. A pair of members is compared in the methods that have both. The methods disagree on it if two put it in opposite orders, each by more than any stated margin, and it's otherwise too close to tell if one is within that margin. Signs are counted likewise. A percentage is null where the mean size is within the margin. Agreement between methods doesn't show that they're right.", "quantities": [{"quantity": "the binding energy at the best place found, in eV (positive for attraction)", "methods_and_checks": ["Plane-wave PAW DFT, on periodic arrays of dislocations 1 to 4 nm apart. PBEsol relaxed the structures, or RPBE those of Fe, Co and Ni, and the other methods are single points. This kind of calculation narrowly missed its check against measurements. r²SCAN gave 9 of 13 bindings within a factor of 1.5 (median error 18%), while H in Al, N in Fe, O in Ta and Ag in Al were 36 to 70% too weak. Differences between like cases had 13 of 16 signs right, but a median error of 53%, where 50% was allowed. That covers only the hosts Al, Fe, Ni, Cu, Ag, Ta and W."], "members": [{"member": "1/2⟨111⟩ edge dislocation", "PBEsol": 1.13, "r²SCAN": 1.17, "RPBE": 1.14}, {"member": "1/2⟨111⟩ screw dislocation", "PBEsol": 0.51, "r²SCAN": 0.56, "RPBE": 0.59}, {"member": "1/2⟨111⟩ 71° mixed dislocation", "PBEsol": 1.19, "r²SCAN": 1.25, "RPBE": 1.22}], "agreement": {"margin": 0.03, "all methods": {"on_each_member's_sign": {"agree": 3, "disagree": 0}, "on_each_pair's_order": {"agree": 3, "disagree": 0}}, "r²SCAN against PBEsol": {"on_each_member's_sign": {"agree": 3, "disagree": 0}, "on_each_pair's_order": {"agree": 3, "disagree": 0}, "mean_difference": 0.05, "mean_absolute_difference_as_percent_of_the_mean_size": 5.3, "mean_absolute_difference_in_changes_between_members_as_percent_of_their_mean_size": 2.9}, "RPBE against PBEsol": {"on_each_member's_sign": {"agree": 3, "disagree": 0}, "on_each_pair's_order": {"agree": 3, "disagree": 0}, "mean_difference": 0.04, "mean_absolute_difference_as_percent_of_the_mean_size": 4.2, "mean_absolute_difference_in_changes_between_members_as_percent_of_their_mean_size": 10.3}}}]}